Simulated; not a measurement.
{"material": "C2/c Ta₂O₅(100) on Pnma Ca₂Si(001)", "family": "junctions of semiconductors and insulators", "design": {"substrate": "Ca2Si", "film": "Ta2O5", "fit": 1}, "method": "One abrupt interface between two stoichiometric slabs in vacuum, at 0 K, with the film strained to the substrate. Indices are on the axes of each space group's standard setting. Each crystal was relaxed beforehand in r²SCAN+rVV10 in VASP. The learned potential PET-MAD ranked its faces and endings, and with D3 chose the arrangement, and but for magnetic metals and some other magnets set the film's thinning and inner displacements and each slab's far face, which DFT holds as they are. r²SCAN+rVV10 in our DFT code (PAW, 480 eV, dipole correction) relaxed up to 6 Å on each side of the interface, and the same atoms of each slab alone, for up to three pairs of endings. The values are those of the pair with the highest work of separation less the cost of its two cuts, which is the potential's less what the bare slabs gain in DFT. Band edges are those of the unstrained bulk crystals in HSE06, plus any spin–orbit shift from r²SCAN in VASP, lined up by the atoms' potentials in each slab's middle, and followed to the interface along any field there.", "check_against_measurements": {"summary": "The valence offsets were compared with published measurements on 103 pairs, whatever face was measured, and the conduction offsets on 40, many of them derived from measured gaps. They were 0.91 and 0.93 eV off (root mean square). Half of the valence offsets were within 0.38 eV, but 19 missed by over 1 eV, and the worst by 3.9 eV. Sorted afterwards, those with a face that is said to be made neutral by a partly filled plane, or with a warning of a field, did no better than predicting no change, and those with a gap of over 6 eV were about 1.2 eV off. The work and the dipole are unchecked. About a fifth of the library was added after this comparison: most of its magnets, ordered alloys and semimetals, every crystal of over 24 atoms, and those with Pr, Nd or a noble gas.", "properties": {"valence offset": {"bar": "missed, with a mean error in a change of 0.92 eV, against a bar of 0.35 and 1.76 for predicting no change", "least_change_taken_as_resolved": "0.95 eV"}, "conduction offset": {"bar": "missed, with a mean error in a change of 0.70 eV, against a bar of 0.35 and 1.42 for predicting no change", "least_change_taken_as_resolved": "0.95 eV"}}}, "known_limit": "Our DFT code often warns that a k-mesh, which is shifted off Γ, lacks the crystal's symmetry. For 107 bulk crystals with that warning, the HSE06 gaps were within 0.1 eV of VASP's. Its effect on the slabs is untested.", "warnings": ["This is the B form of Ta₂O₅, which is made under pressure, and not the form of usual films.", "Nothing tests how far the two crystals would react in time, or whether this interface could be grown. Other faces, endings or oxygen contents can give very different values."], "caution": "Some of these results are doubtful; see the notes after them.", "substrate": {"formula": "Ca2Si", "space_group": "Pnma", "lattice_lengths_A": [7.59, 4.809, 8.998], "face": "(001)", "cells_in_the_ending": 1, "outer_planes_before_relaxing": "Ca, CaSi at 0.8 Å, CaSi at 2.4 Å", "on_the_relaxed_bare_face": "each element's outermost atom lies at a depth of 0.0 Å for Ca and 0.6 Å for Si", "hse06_gap_eV": 0.68, "r2scan_rvv10_gap_without_spin_orbit_coupling_eV": 0.5, "spin_orbit_coupling_included": false, "bare_ionisation_energy_eV": 2.78, "bare_electron_affinity_eV": 2.1}, "film": {"formula": "Ta2O5", "space_group": "C2/c", "lattice_lengths_A": [12.798, 4.838, 5.511], "face": "(100)", "cells_in_the_ending": 1, "outer_planes_before_relaxing": "O₂, Ta₂ at 0.8 Å, O₂ at 1.2 Å, O₂ at 2.5 Å", "on_the_relaxed_bare_face": "each element's outermost atom lies at a depth of 0.0 Å for O and 0.8 Å for Ta", "note": "The lattice lengths are the unstrained crystal's, and the bare levels the strained film's.", "hse06_gap_eV": 4.69, "r2scan_rvv10_gap_without_spin_orbit_coupling_eV": 3.68, "spin_orbit_coupling_included": true, "bare_ionisation_energy_eV": 8.8, "bare_electron_affinity_eV": 4.11}, "fit": "4 cells of Ta₂O₅(100) on 3 of Ca₂Si(001), with [010] along [010], in 109.5 Å² and 258 atoms; the film is strained by +3.3% and −0.6% in the plane and −1.0% along its normal", "values": {"valence_offset_eV": -4.21, "conduction_offset_eV": -0.2, "work_of_separation_J_per_m2": 1.38, "shortest_distance_across_A": 2.19, "interface_dipole_eV": 1.81, "alignment": "staggered (type II), with the lower conduction edge in Ta₂O₅ and the higher valence edge in Ca₂Si"}, "standard_errors": {}, "definitions": {"valence_offset_eV": "The film's valence edge less the substrate's.", "conduction_offset_eV": "The film's conduction edge less the substrate's.", "work_of_separation_J_per_m2": "The energy to part the interface into two relaxed slabs, with the film still strained.", "shortest_distance_across_A": "The shortest distance between an atom of the substrate and one of the film.", "interface_dipole_eV": "How far joining raises the film's levels against the substrate's, from where a common vacuum level puts them."}, "search": ["the learned potential PET-MAD, with D3's dispersion, relaxed 32 placings, and has a work of separation of 1.47 J/m² for this one", "Ca₂Si ends, before relaxing and in one cell of its face, in Ca, CaSi at 0.8 Å, CaSi at 2.4 Å", "Ta₂O₅ ends, before relaxing and in one cell of its face, in O₂, Ta₂ at 0.8 Å, O₂ at 1.2 Å, O₂ at 2.5 Å"], "other_endings": [], "bonding": "shortest distance across 2.19 Å (O–Ca, the film's atom first); contacts within 1.17 times their covalent radii and 0.7 Å of both atoms' shortest: O–Ca 16.4 per nm² at 2.19–2.70 Å, Ta–Si 2.7 per nm² at 2.53–2.80 Å", "structure": {"cell_A": [[4.809, 0.0, 0.0], [0.0, 22.769, 0.0], [0.0, 0.0, 53.76]], "symbols": "Ca Si Ca Ca Si Ca Ca Si Ca Ca Si Ca Ca Si Ca Ca Si Ca Ca Si Ca Ca Si Ca Ca Si Ca Ca Si Ca Ca Si Ca Ca Si Ca Ca Si Ca Ca Si Ca Ca Si Ca Ca Si Ca Ca Si Ca Ca Si Ca Ca Si Ca Ca Si Ca Ca Si Ca Ca Si Ca Ca Si Ca Ca Si Ca Ca Si Ca Ca Si Ca Ca Si Ca Ca Si Ca Ca Si Ca Ca Si Ca O O Ta Ta O O O O O O Ta Ta O O O O Ta Ta O O O O O O Ta Ta O O O O Ta Ta O O O O O O Ta Ta O O O O Ta Ta O O O O O O Ta Ta O O O O Ta Ta O O O O O O Ta Ta O O O O Ta Ta O O O O O O Ta Ta O O O O Ta Ta O O O O O O Ta Ta O O O O Ta Ta O O O O O O Ta Ta O O O O Ta Ta O O O O O O Ta Ta O O O O Ta Ta O O O O O O Ta Ta O O O O Ta Ta O O O O O O Ta Ta O O O O Ta Ta O O O O O O Ta Ta O O", "substrate_atoms": 90, "positions_from_the_learned_potential_A": [[3.61, 3.54, 7.02], [1.2, 1.94, 7.65], [1.19, 6.58, 7.66], [3.61, 1.07, 9.14], [3.6, 5.68, 9.29], [1.2, 3.68, 10.04], [1.21, 7.48, 11.31], [3.61, 1.92, 11.98], [3.61, 4.97, 12.24], [1.2, 2.62, 13.59], [1.2, 5.67, 13.85], [3.61, 0.15, 14.52], [3.61, 3.94, 15.81], [1.2, 1.87, 16.48], [1.2, 6.42, 16.74], [3.61, 1.17, 18.09], [3.61, 5.72, 18.35], [1.2, 3.65, 19.02], [1.2, 7.44, 20.31], [3.61, 1.92, 20.98], [3.61, 4.97, 21.24], [1.2, 2.62, 22.59], [1.2, 5.67, 22.85], [3.51, 0.12, 23.57], [3.64, 3.74, 24.78], [1.1, 1.64, 25.25], [1.45, 6.3, 25.86], [3.16, 0.78, 27.47], [3.83, 5.27, 27.37], [0.98, 3.22, 27.6], [3.61, 11.13, 7.02], [1.2, 9.53, 7.65], [1.19, 14.17, 7.66], [3.61, 8.66, 9.14], [3.6, 13.27, 9.29], [1.2, 11.27, 10.04], [1.21, 15.07, 11.31], [3.61, 9.51, 11.98], [3.61, 12.56, 12.24], [1.2, 10.21, 13.59], [1.2, 13.26, 13.85], [3.61, 7.74, 14.52], [3.61, 11.53, 15.81], [1.2, 9.46, 16.48], [1.2, 14.01, 16.74], [3.61, 8.76, 18.09], [3.61, 13.31, 18.35], [1.2, 11.24, 19.02], [1.2, 15.03, 20.31], [3.61, 9.51, 20.98], [3.61, 12.56, 21.24], [1.2, 10.21, 22.59], [1.2, 13.26, 22.85], [3.71, 7.76, 23.7], [3.83, 11.46, 24.9], [1.43, 9.35, 25.47], [1.2, 14.26, 25.94], [4.58, 8.36, 27.93], [3.66, 13.45, 27.34], [2.1, 11.1, 27.86], [3.61, 18.72, 7.02], [1.2, 17.12, 7.65], [1.19, 21.76, 7.66], [3.61, 16.25, 9.14], [3.6, 20.86, 9.29], [1.2, 18.86, 10.04], [1.21, 22.66, 11.31], [3.61, 17.1, 11.98], [3.61, 20.15, 12.24], [1.2, 17.8, 13.59], [1.2, 20.85, 13.85], [3.61, 15.32, 14.52], [3.61, 19.12, 15.81], [1.2, 17.05, 16.48], [1.2, 21.6, 16.74], [3.61, 16.35, 18.09], [3.61, 20.9, 18.35], [1.2, 18.83, 19.02], [1.2, 22.62, 20.31], [3.61, 17.1, 20.98], [3.61, 20.15, 21.24], [1.2, 17.8, 22.59], [1.2, 20.85, 22.85], [3.63, 15.31, 23.65], [3.4, 18.98, 24.75], [0.91, 17.17, 25.51], [0.95, 21.54, 25.58], [3.04, 16.66, 27.75], [3.32, 20.71, 27.05], [0.77, 19.32, 27.81], [1.51, 10.21, 46.74], [1.43, 13.05, 46.74], [2.55, 11.66, 45.96], [0.39, 14.5, 45.96], [3.83, 13.13, 45.92], [3.91, 10.28, 45.92], [0.98, 14.46, 44.17], [1.97, 11.61, 44.16], [4.12, 12.59, 42.83], [3.63, 15.44, 42.83], [0.27, 14.1, 42.43], [2.68, 11.25, 42.43], [1.15, 10.27, 41.63], [1.8, 13.12, 41.63], [4.2, 14.26, 40.55], [3.55, 11.41, 40.55], [0.26, 10.44, 39.74], [2.69, 13.29, 39.74], [1.23, 11.94, 39.35], [1.72, 14.79, 39.35], [3.42, 12.87, 38.02], [4.34, 10.02, 38.02], [1.72, 10.95, 36.69], [1.23, 13.8, 36.69], [2.69, 12.45, 36.3], [0.26, 15.3, 36.3], [3.55, 14.33, 35.49], [4.2, 11.48, 35.49], [1.81, 12.63, 34.35], [1.17, 15.47, 34.36], [2.65, 14.49, 33.45], [0.25, 11.66, 33.69], [3.59, 10.31, 33.17], [4.14, 13.16, 33.2], [0.91, 11.12, 31.92], [2.07, 14.28, 31.7], [3.89, 15.73, 29.96], [3.72, 12.66, 30.56], [0.1, 11.29, 30.28], [2.65, 14.04, 29.7], [1.33, 12.49, 29.5], [1.01, 9.73, 29.3], [1.51, 4.51, 46.74], [1.43, 7.36, 46.74], [2.55, 5.96, 45.96], [0.39, 8.81, 45.96], [3.83, 7.43, 45.92], [3.91, 4.59, 45.92], [0.98, 8.76, 44.17], [1.97, 5.92, 44.16], [4.12, 6.9, 42.83], [3.63, 9.74, 42.83], [0.27, 8.4, 42.43], [2.68, 5.56, 42.43], [1.15, 4.58, 41.63], [1.8, 7.43, 41.63], [4.2, 8.57, 40.55], [3.55, 5.72, 40.55], [0.26, 4.75, 39.74], [2.69, 7.6, 39.74], [1.23, 6.25, 39.35], [1.72, 9.09, 39.35], [3.42, 7.18, 38.02], [4.34, 4.33, 38.02], [1.72, 5.26, 36.69], [1.23, 8.11, 36.69], [2.69, 6.76, 36.3], [0.26, 9.6, 36.3], [3.55, 8.64, 35.49], [4.2, 5.79, 35.49], [1.76, 6.93, 34.37], [1.13, 9.78, 34.41], [2.69, 8.8, 33.68], [0.27, 5.97, 33.51], [3.61, 4.6, 33.2], [4.06, 7.47, 33.17], [0.81, 5.76, 31.72], [1.8, 8.47, 31.94], [3.44, 9.98, 29.64], [3.76, 7.23, 30.11], [0.16, 5.61, 29.82], [2.31, 8.44, 30.19], [1.34, 7.12, 29.18], [1.46, 4.11, 29.55], [1.51, 21.59, 46.74], [1.43, 1.66, 46.74], [2.55, 0.27, 45.96], [0.39, 3.12, 45.96], [3.83, 1.74, 45.92], [3.91, 21.66, 45.92], [0.98, 3.07, 44.17], [1.97, 0.23, 44.16], [4.12, 1.21, 42.83], [3.63, 4.05, 42.83], [0.27, 2.71, 42.43], [2.68, 22.64, 42.43], [1.15, 21.66, 41.63], [1.8, 1.73, 41.63], [4.2, 2.87, 40.55], [3.55, 0.03, 40.55], [0.26, 21.83, 39.74], [2.69, 1.9, 39.74], [1.23, 0.56, 39.35], [1.72, 3.4, 39.35], [3.42, 1.48, 38.02], [4.34, 21.41, 38.02], [1.72, 22.34, 36.69], [1.23, 2.41, 36.69], [2.69, 1.07, 36.3], [0.26, 3.91, 36.3], [3.55, 2.94, 35.49], [4.2, 0.1, 35.49], [1.79, 1.23, 34.41], [1.14, 4.09, 34.36], [2.68, 3.12, 33.7], [0.25, 0.25, 33.65], [3.67, 21.66, 33.19], [4.12, 1.74, 33.18], [1.07, 0.01, 31.83], [1.93, 2.61, 31.95], [3.85, 4.15, 30.48], [4.0, 1.38, 29.81], [0.52, 22.67, 30.09], [2.65, 2.76, 30.28], [1.61, 1.36, 29.1], [1.44, 21.11, 29.44], [1.51, 15.9, 46.74], [1.43, 18.74, 46.74], [2.55, 17.35, 45.96], [0.39, 20.2, 45.96], [3.83, 18.82, 45.92], [3.91, 15.97, 45.92], [0.98, 20.15, 44.17], [1.97, 17.3, 44.16], [4.12, 18.28, 42.83], [3.63, 21.13, 42.83], [0.27, 19.79, 42.43], [2.68, 16.94, 42.43], [1.15, 15.97, 41.63], [1.8, 18.81, 41.63], [4.2, 19.95, 40.55], [3.55, 17.1, 40.55], [0.26, 16.14, 39.74], [2.69, 18.98, 39.74], [1.23, 17.63, 39.35], [1.72, 20.48, 39.35], [3.42, 18.56, 38.02], [4.34, 15.72, 38.02], [1.72, 16.64, 36.69], [1.23, 19.49, 36.69], [2.69, 18.14, 36.3], [0.26, 20.99, 36.3], [3.55, 20.02, 35.49], [4.2, 17.17, 35.49], [1.83, 18.33, 34.38], [1.18, 21.15, 34.36], [2.7, 20.14, 33.61], [0.26, 17.29, 33.67], [3.67, 16.01, 33.15], [4.19, 18.84, 33.2], [1.08, 16.97, 31.9], [2.18, 19.74, 31.76], [3.91, 21.42, 30.39], [4.33, 18.55, 29.81], [0.56, 16.9, 30.16], [2.89, 19.87, 30.02], [1.92, 18.13, 29.3], [1.48, 15.51, 29.13]], "relaxed_positions_A": [[3.61, 3.54, 7.02], [1.2, 1.94, 7.65], [1.19, 6.58, 7.66], [3.61, 1.07, 9.14], [3.6, 5.68, 9.29], [1.2, 3.68, 10.04], [1.21, 7.48, 11.31], [3.61, 1.92, 11.98], [3.61, 4.97, 12.24], [1.2, 2.62, 13.59], [1.2, 5.67, 13.85], [3.61, 0.15, 14.52], [3.61, 3.94, 15.81], [1.2, 1.87, 16.48], [1.2, 6.42, 16.74], [3.61, 1.17, 18.09], [3.61, 5.72, 18.35], [1.2, 3.65, 19.02], [1.2, 7.44, 20.31], [3.61, 1.92, 20.98], [3.61, 4.97, 21.24], [1.2, 2.62, 22.59], [1.2, 5.67, 22.85], [3.5, 0.14, 23.49], [3.61, 3.7, 24.81], [1.09, 1.65, 25.34], [1.47, 6.27, 25.86], [3.03, 0.64, 27.48], [3.9, 5.33, 27.38], [0.58, 2.89, 27.87], [3.61, 11.13, 7.02], [1.2, 9.53, 7.65], [1.19, 14.17, 7.66], [3.61, 8.66, 9.14], [3.6, 13.27, 9.29], [1.2, 11.27, 10.04], [1.21, 15.07, 11.31], [3.61, 9.51, 11.98], [3.61, 12.56, 12.24], [1.2, 10.21, 13.59], [1.2, 13.26, 13.85], [3.61, 7.74, 14.52], [3.61, 11.53, 15.81], [1.2, 9.46, 16.48], [1.2, 14.01, 16.74], [3.61, 8.76, 18.09], [3.61, 13.31, 18.35], [1.2, 11.24, 19.02], [1.2, 15.03, 20.31], [3.61, 9.51, 20.98], [3.61, 12.56, 21.24], [1.2, 10.21, 22.59], [1.2, 13.26, 22.85], [3.69, 7.75, 23.62], [3.82, 11.47, 24.84], [1.53, 9.33, 25.48], [1.21, 14.25, 25.85], [4.63, 8.43, 27.85], [3.66, 13.49, 27.32], [2.15, 11.11, 27.83], [3.61, 18.72, 7.02], [1.2, 17.12, 7.65], [1.19, 21.76, 7.66], [3.61, 16.25, 9.14], [3.6, 20.86, 9.29], [1.2, 18.86, 10.04], [1.21, 22.66, 11.31], [3.61, 17.1, 11.98], [3.61, 20.15, 12.24], [1.2, 17.8, 13.59], [1.2, 20.85, 13.85], [3.61, 15.32, 14.52], [3.61, 19.12, 15.81], [1.2, 17.05, 16.48], [1.2, 21.6, 16.74], [3.61, 16.35, 18.09], [3.61, 20.9, 18.35], [1.2, 18.83, 19.02], [1.2, 22.62, 20.31], [3.61, 17.1, 20.98], [3.61, 20.15, 21.24], [1.2, 17.8, 22.59], [1.2, 20.85, 22.85], [3.64, 15.32, 23.57], [3.38, 18.95, 24.72], [0.88, 17.14, 25.52], [0.89, 21.52, 25.58], [3.03, 16.69, 27.69], [3.25, 20.59, 27.14], [0.76, 19.27, 27.78], [1.51, 10.22, 46.71], [1.44, 13.06, 46.71], [2.55, 11.67, 45.93], [0.4, 14.51, 45.93], [3.84, 13.14, 45.9], [3.92, 10.29, 45.89], [0.98, 14.47, 44.14], [1.97, 11.62, 44.13], [4.13, 12.6, 42.8], [3.64, 15.45, 42.8], [0.28, 14.11, 42.4], [2.68, 11.26, 42.4], [1.15, 10.29, 41.6], [1.81, 13.13, 41.6], [4.21, 14.27, 40.52], [3.56, 11.42, 40.52], [0.27, 10.46, 39.71], [2.69, 13.3, 39.71], [1.24, 11.95, 39.32], [1.72, 14.8, 39.32], [3.42, 12.88, 37.99], [4.35, 10.04, 37.99], [1.72, 10.96, 36.66], [1.24, 13.81, 36.66], [2.69, 12.46, 36.27], [0.27, 15.31, 36.27], [3.56, 14.34, 35.46], [4.21, 11.49, 35.46], [1.81, 12.63, 34.34], [1.17, 15.48, 34.36], [2.64, 14.48, 33.42], [0.27, 11.65, 33.64], [3.61, 10.3, 33.17], [4.13, 13.14, 33.2], [0.94, 11.16, 31.89], [2.03, 14.27, 31.72], [3.9, 15.8, 29.91], [3.82, 12.78, 30.57], [0.13, 11.36, 30.23], [2.72, 14.07, 29.6], [1.41, 12.51, 29.46], [1.04, 9.76, 29.28], [1.51, 4.52, 46.71], [1.44, 7.37, 46.71], [2.55, 5.98, 45.93], [0.4, 8.82, 45.93], [3.84, 7.44, 45.9], [3.92, 4.6, 45.89], [0.98, 8.78, 44.14], [1.97, 5.93, 44.13], [4.13, 6.91, 42.8], [3.64, 9.76, 42.8], [0.28, 8.42, 42.4], [2.68, 5.57, 42.4], [1.15, 4.59, 41.6], [1.81, 7.44, 41.6], [4.21, 8.58, 40.52], [3.56, 5.73, 40.52], [0.27, 4.76, 39.71], [2.69, 7.61, 39.71], [1.24, 6.26, 39.32], [1.72, 9.11, 39.32], [3.42, 7.19, 37.99], [4.35, 4.34, 37.99], [1.72, 5.27, 36.66], [1.24, 8.12, 36.66], [2.69, 6.77, 36.27], [0.27, 9.62, 36.27], [3.56, 8.65, 35.46], [4.21, 5.8, 35.46], [1.78, 6.94, 34.36], [1.14, 9.78, 34.4], [2.7, 8.78, 33.62], [0.31, 5.95, 33.43], [3.63, 4.6, 33.18], [4.08, 7.48, 33.14], [0.89, 5.77, 31.71], [1.83, 8.49, 31.9], [3.46, 10.07, 29.65], [3.85, 7.33, 30.04], [0.18, 5.67, 29.64], [2.36, 8.49, 30.13], [1.43, 7.15, 29.1], [1.49, 4.09, 29.46], [1.51, 21.6, 46.71], [1.44, 1.68, 46.71], [2.55, 0.28, 45.93], [0.4, 3.13, 45.93], [3.84, 1.75, 45.9], [3.92, 21.67, 45.89], [0.98, 3.08, 44.14], [1.97, 0.24, 44.13], [4.13, 1.22, 42.8], [3.64, 4.06, 42.8], [0.28, 2.72, 42.4], [2.68, 22.65, 42.4], [1.15, 21.67, 41.6], [1.81, 1.75, 41.6], [4.21, 2.89, 40.52], [3.56, 0.04, 40.52], [0.27, 21.84, 39.71], [2.69, 1.92, 39.71], [1.24, 0.57, 39.32], [1.72, 3.41, 39.32], [3.42, 1.49, 37.99], [4.35, 21.42, 37.99], [1.72, 22.35, 36.66], [1.24, 2.43, 36.66], [2.69, 1.08, 36.27], [0.27, 3.92, 36.27], [3.56, 2.96, 35.46], [4.21, 0.11, 35.46], [1.8, 1.24, 34.39], [1.15, 4.09, 34.34], [2.69, 3.11, 33.64], [0.26, 0.23, 33.61], [3.68, 21.67, 33.17], [4.13, 1.74, 33.17], [1.07, 0.01, 31.83], [1.99, 2.64, 31.89], [3.91, 4.25, 30.49], [4.1, 1.57, 29.54], [0.51, 22.69, 30.08], [2.73, 2.87, 30.21], [1.69, 1.27, 29.21], [1.29, 21.11, 29.44], [1.51, 15.91, 46.71], [1.44, 18.75, 46.71], [2.55, 17.36, 45.93], [0.4, 20.21, 45.93], [3.84, 18.83, 45.9], [3.92, 15.98, 45.89], [0.98, 20.16, 44.14], [1.97, 17.32, 44.13], [4.13, 18.3, 42.8], [3.64, 21.14, 42.8], [0.28, 19.8, 42.4], [2.68, 16.95, 42.4], [1.15, 15.98, 41.6], [1.81, 18.82, 41.6], [4.21, 19.96, 40.52], [3.56, 17.11, 40.52], [0.27, 16.15, 39.71], [2.69, 18.99, 39.71], [1.24, 17.64, 39.32], [1.72, 20.49, 39.32], [3.42, 18.57, 37.99], [4.35, 15.73, 37.99], [1.72, 16.66, 36.66], [1.24, 19.5, 36.66], [2.69, 18.15, 36.27], [0.27, 21.0, 36.27], [3.56, 20.03, 35.46], [4.21, 17.19, 35.46], [1.82, 18.33, 34.36], [1.18, 21.16, 34.34], [2.68, 20.13, 33.49], [0.26, 17.29, 33.62], [3.67, 16.01, 33.12], [4.17, 18.83, 33.17], [1.1, 16.98, 31.89], [2.18, 19.84, 31.69], [3.73, 21.67, 30.34], [4.35, 18.64, 29.84], [0.6, 16.93, 30.13], [2.96, 19.97, 29.85], [1.93, 18.16, 29.3], [1.51, 15.54, 29.13]], "largest_force_eV_per_A": 0.078}, "notes_on_the_results": {"warnings": ["The joined cell has rearranged, moving an atom of Ca in Ca₂Si by 1.3 Å and an atom of O in Ta₂O₅ by 1.3 Å, and another search could end elsewhere."]}, "run_times": ["structure search with the learned potential PET-MAD and D3 (258 atoms): 964 s on 16 vCPUs (AMD EPYC).", "r²SCAN+rVV10 potentials and edges of a bulk crystal in our DFT code, 2 runs (12 to 14 atoms): 7 to 9 s each on 16 vCPUs (AMD EPYC, Intel Xeon).", "HSE06 band edges of a bulk crystal in our DFT code, 2 runs (12 to 14 atoms): 10 to 19 s each on 16 vCPUs (AMD EPYC, Intel Xeon).", "r²SCAN+rVV10 relaxation of a slab in our DFT code (258 atoms): 3,489 s on 60 vCPUs (Intel Xeon).", "r²SCAN+rVV10 single point of a slab in our DFT code (258 atoms): 973 s on 60 vCPUs (Intel Xeon).", "r²SCAN+rVV10 relaxation of a slab in our DFT code, 2 runs (90 to 168 atoms): 125 to 206 s each on 16 vCPUs (Intel Xeon).", "r²SCAN+rVV10 single point of a slab in our DFT code, 2 runs (90 to 168 atoms): 68 to 274 s each on 16 vCPUs (AMD EPYC, Intel Xeon)."]}